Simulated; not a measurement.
{"property": "cleavage", "host": "CdS", "host_structure": "zinc-blende", "plane": "(1 1 1)", "series": ["The cleavage of zinc-blende CdS", "The cleavage of zinc-blende crystals on (1 1 1)"], "definition": "The work of separation is the energy to part the crystal at a cut, per unit area, and so is the sum of the two new faces' energies. The rigid one moves the two sides apart with no atom relaxed, and the traction is its slope with the opening. The cut is the one with the lowest relaxed work that was found in the plane's own cell, and the lowest work also counts any wider cell that was searched. Griffith's toughness is the stress intensity at which a sharp mode-I crack on this plane releases the lowest work, by anisotropic elasticity in plane strain. It is given as a range over the directions of the crack's front. It leaves out lattice trapping and plastic flow, so a ductile metal's real toughness is far higher. The z axis is the plane's normal, so a slab's upper face is (1 1 1).", "method": "r²SCAN in VASP 6.6.1 (a patched build), on 12 atoms that are 20.4 Å thick, in a cell of 4.15 × 4.15 Å at 60°, with about 12.5 Å of vacuum once they're apart. The learned potential PET-MAD ranked 3 cuts of the plane's own cell, and searched the lowest for other forms, in 62 relaxations from shakes and bursts of heat. It searched 1 doubled cell and the 2×2 one likewise, for reconstructions and stepped cuts, in 3538 more. r²SCAN then relaxed the starts that are listed, and every value and structure here is DFT's. No atom was added or removed, and a reconstruction of a longer period would be missed. Proposed forms in which a layer peels off were left out, since in a metastable crystal they begin another phase. So were clean faces on which the search's heat or hard shakes had put an atom on another element's site, or sunk one metal below another, which takes diffusion. The slab's middle, with 4 of its atoms, was held as in the crystal. The rest was relaxed on 36 k-points, and the energy is on 81 k-points, with Gaussian smearing of 0.1 eV and, where its faces differ, a dipole correction. A relaxation had that only if the slab has a gap and its two vacuum levels differ by over 1 eV. The closed cell has the same points in the plane, and its cut was opened by lengthening its third vector, with fewer points along that as it opens. All values are from plane waves to 600 eV and the PAW datasets Cd_GW and S_h. Stresses were corrected for the basis's Pulay stress. Moments, parallel on each face, were tried on the atoms that lose bonds, in the rigid cut and in any low slab with a gap under 0.6 eV. A magnetic state is given if it's over 4 meV lower, so where moments are just setting in, a traction can be too high by a few per cent of the peak. PBEsol and r²SCAN+rVV10 repeated the key energies, and the traction at r²SCAN's peak, as single points on its structures, strained to their own lattices, but for r²SCAN+rVV10, which is on r²SCAN's. HSE06 repeated the relaxed work on the unstrained structures and 16 k-points, with r²SCAN's change to the finer mesh added. The other functionals had the starting moments of r²SCAN's magnetic states, and tried no others. Bader's charges are from critic2. Neighbours are listed out to 3.10 Å, or to 1.22 times the nearest one's distance if that is more, and gaps are those on the k-mesh. There is no spin–orbit coupling, zero-point motion or temperature.", "known_errors": "On the cases calculated so far, the main method missed its check against published measurements, most of them taken from abstracts or at second hand: Griffith's toughness was off by 31% (0.18 MPa√m) at the median of 37 measured planes of brittle crystals, and too low in 25, and the order was right in 92% of the pairs whose measurements differ by over 30%. The plane of lowest toughness was one that is seen to cleave most readily in 36 of 47 crystals. In a sample of planes, a finer k-mesh or a thicker slab moved the work by under 1%, but by 3% where a face reconstructs deeply. Single points in a second code, our DFT code, on the same structures gave most works within 2%, and all within about 4%. With dispersion a slab still attracts its images: twice the vacuum raised such functionals' works by up to 0.013 J/m², which is 3% of a layered crystal's. A harder search of the wider cells was then added wherever a wider form competes, except in metallic elements, but such a plane may have a still lower one. The traction is that of the cut of the lowest rigid work, and on the learned potential another cut's peak is over 10% lower in 4% of planes.", "doubts": ["Some of these results are doubtful; see the notes after them."], "rigid_work_of_separation_J_per_m2": {"r2SCAN": 2.42, "PBEsol": 2.24, "r2SCAN+rVV10": 2.63}, "relaxed_work_of_separation_J_per_m2": {"r2SCAN": 2.31, "PBEsol": 2.13, "r2SCAN+rVV10": 2.52, "HSE06": 2.36}, "relaxed_work_of_separation_in_a_wider_cell_J_per_m2": {"r2SCAN": 1.213, "PBEsol": 1.145, "r2SCAN+rVV10": 1.424, "HSE06": 1.123}, "agreement_on_the_lowest_work": "The methods span 0.301 J/m², or 25% of their mean size.", "peak_traction_GPa": {"r2SCAN": 12.6, "PBEsol": 12.4, "r2SCAN+rVV10": 13.3}, "agreement_on_the_traction": "The methods span 0.9 GPa, or 7% of their mean size.", "opening_at_the_peak_r2SCAN_ang": 0.6, "Griffith_toughness_r2SCAN_MPa_sqrt_m": [0.259, 0.267], "stiffness_along_the_normal_r2SCAN_GPa": 95, "cut": {"bonds_broken_in_the_cell": "1 Cd–S of 2.54 Å", "outermost_atoms": "1 Cd on the upper face and 1 S on the lower", "gap_between_its_atomic_planes_ang": 2.54, "bonds_broken_per_nm2": 6.7, "rigid_work_per_broken_bond_r2SCAN_eV": 2.26}, "perfect_crystal_r2SCAN": {"space_group": "F-43m (216)", "conventional_cell_to_which_the_indices_refer": {"a_ang": 5.875}, "gap_eV": 1.54, "atoms": [{"element": "S", "neighbours_ang": "4 Cd at 2.544", "bader_charge_e": -0.92}, {"element": "Cd", "neighbours_ang": "4 S at 2.544", "bader_charge_e": 0.92}]}, "rigid_opening_r2SCAN": {"columns": ["opening_ang", "energy_J_per_m2", "traction_GPa", "gap_eV"], "rows": ["0 | 0.0 | 0.01 | 1.54", "0.15 | 0.058 | 6.88 | 1.44", "0.3 | 0.192 | 10.5 | 1.23", "0.45 | 0.364 | 12.1 | 0.97", "0.6 | 0.551 | 12.6 | 0.7", "0.8 | 0.801 | 12.2 | 0.33", "1.05 | 1.092 | 10.8 | 0.0", "1.4 | 1.431 | 8.33 | 0.0", "1.9 | 1.757 | 4.85 | 0.0", "2.6 | 2.004 | 2.43 | 0.0", "3.6 | 2.166 | 0.91 | 0.0", "apart | 2.422 | – | 0.0"]}, "starts_on_the_coarser_mesh_r2SCAN": [{"start": "the rigid cut", "work_J_per_m2": 2.32}, {"start": "the potential's lowest", "work_J_per_m2": 2.31, "ended": "as the one given"}, {"start": "a shake of the best", "work_J_per_m2": 2.31}, {"start": "the potential's lowest", "cells": 4, "cut": "another, which is stepped", "work_J_per_m2": 1.21, "ended": "as the one given"}, {"start": "the potential's lowest", "cells": 4, "cut": "another, which is stepped", "work_J_per_m2": 1.41}, {"start": "the potential's lowest", "cells": 4, "work_J_per_m2": 1.97}, {"start": "a shake of the best", "cells": 4, "cut": "another, which is stepped", "work_J_per_m2": 1.21}], "relaxed_slab_r2SCAN": {"slab_gap_eV": 0.0, "work_function_eV": {"upper_face": 2.78, "lower_face": 7.23}, "outermost_atoms_of_the_upper_face": [{"element": "Cd", "depth_ang": 0.0, "moved_outwards_ang": -0.15, "moved_sideways_ang": 0.01, "neighbours_ang": "3 S at 2.470", "bader_charge_e": 0.74}, {"element": "S", "depth_ang": 0.59, "moved_outwards_ang": 0.11, "moved_sideways_ang": 0.01, "neighbours_ang": "3 Cd at 2.470, 1 Cd at 2.665", "bader_charge_e": -0.9}], "outermost_atoms_of_the_lower_face": [{"element": "S", "depth_ang": 0.0, "moved_outwards_ang": -0.04, "moved_sideways_ang": 2.4, "neighbours_ang": "3 Cd at 2.514", "bader_charge_e": -0.76}, {"element": "Cd", "depth_ang": 0.75, "moved_outwards_ang": 0.06, "moved_sideways_ang": 0.01, "neighbours_ang": "3 S at 2.514, 1 S at 2.630", "bader_charge_e": 0.92}], "structure": {"cell_ang": [[4.155, 0.0, 0.0], [2.077, 3.598, 0.0], [0.0, 0.0, 30.3]], "atoms_ang": ["S 0.003 -0.010 6.288", "Cd 4.158 2.388 7.042", "S 4.158 2.392 9.672", "Cd 6.235 3.591 10.419", "S 6.235 3.598 13.034", "Cd 8.313 4.797 13.882", "S 8.313 4.797 16.427", "Cd 10.390 5.997 17.275", "S 10.390 6.000 19.889", "Cd 12.467 7.199 20.655", "S 12.467 7.209 23.320", "Cd 14.544 8.409 23.907"]}}, "slab_in_the_wider_cell_r2SCAN": {"cell": "8.31 × 8.31 Å at 60°", "sort": "a stepped cut, which shares the atoms otherwise between the sides", "slab_gap_eV": 1.16, "ionisation_energy_of_the_highest_filled_level_which_may_be_a_surface_state_eV": {"upper_face": 5.62, "lower_face": 5.35}, "outermost_atoms_of_the_upper_face": [{"element": "Cd", "depth_ang": 0.0, "neighbours_ang": "2 S at 2.444, 1 S at 2.554", "bader_charge_e": 0.86}, {"element": "S", "depth_ang": 0.07, "neighbours_ang": "2 Cd at 2.444, 1 Cd at 2.538", "bader_charge_e": -0.81}, {"element": "S", "depth_ang": 0.08, "neighbours_ang": "2 Cd at 2.444, 1 Cd at 2.537", "bader_charge_e": -0.81}, {"element": "S", "depth_ang": 0.12, "neighbours_ang": "3 Cd at 2.555, 1 Cd at 2.590", "bader_charge_e": -0.93}], "outermost_atoms_of_the_lower_face": [{"element": "Cd", "depth_ang": 0.0, "neighbours_ang": "3 S at 2.508", "bader_charge_e": 0.92}, {"element": "S", "depth_ang": 0.9, "neighbours_ang": "3 Cd at 2.474", "bader_charge_e": -0.86}, {"element": "S", "depth_ang": 1.03, "neighbours_ang": "1 Cd at 2.508, 1 Cd at 2.574, 2 Cd at 2.640", "bader_charge_e": -0.94}, {"element": "Cd", "depth_ang": 1.6, "neighbours_ang": "3 S at 2.574, 1 S at 2.637", "bader_charge_e": 0.99}, {"element": "Cd", "depth_ang": 2.01, "neighbours_ang": "1 S at 2.474, 1 S at 2.516, 2 S at 2.640", "bader_charge_e": 0.89}], "structure": {"cell_ang": [[8.309, 0.0, 0.0], [4.155, 7.196, 0.0], [0.0, 0.0, 32.9]], "atoms_ang": ["Cd 2.077 3.598 7.749", "Cd 6.231 5.997 9.348", "Cd 8.145 2.305 9.757", "Cd 10.385 6.186 9.757", "S 2.076 1.311 8.777", "S 4.057 4.743 8.777", "S 6.230 1.200 8.645", "S 8.404 4.742 8.776", "Cd 4.316 2.305 9.758", "Cd 8.258 7.168 13.033", "Cd 10.384 3.599 13.031", "Cd 12.512 7.168 13.034", "S 4.163 2.394 12.267", "S 6.230 5.997 11.985", "S 8.298 2.393 12.266", "S 10.385 6.009 12.266", "Cd 6.231 3.657 13.033", "Cd 10.386 8.395 16.427", "Cd 12.464 4.797 16.427", "Cd 14.541 8.395 16.427", "S 6.232 3.598 15.578", "S 8.309 7.196 15.578", "S 10.386 3.598 15.578", "S 12.464 7.196 15.578", "Cd 8.309 4.797 16.427", "Cd 12.465 9.599 19.831", "Cd 14.544 5.995 19.833", "Cd 16.617 9.595 19.767", "S 8.309 4.797 18.971", "S 10.386 8.395 18.971", "S 12.464 4.797 18.971", "S 14.541 8.395 18.971", "Cd 10.384 5.993 19.831", "Cd 14.600 10.760 23.261", "Cd 16.622 7.268 23.262", "Cd 18.635 10.755 23.262", "S 10.369 5.986 22.386", "S 12.464 9.615 22.386", "S 14.565 5.982 22.389", "S 16.617 9.595 22.285", "Cd 12.469 7.193 23.160", "Cd 14.414 13.115 25.871", "Cd 20.776 9.743 25.871", "Cd 18.837 13.111 25.868", "S 12.470 7.192 25.750", "S 14.719 10.691 25.794", "S 16.623 7.398 25.796", "S 18.523 10.689 25.796"]}}, "notes_on_the_results": {"doubts": ["The narrow slab's relaxation reaches its held middle, whose bonds changed by up to 2.8% and whose forces reach 0.6 eV/Å. So a thicker slab may give a lower work.", "The narrow slab relaxed without the dipole correction, though its faces' levels differ by 4.4 eV. With it its ions would move a little, and those levels with them.", "The cut's two faces differ, and charge or a field can pass between them through so thin a slab. The work may then depend on its thickness. The rigid cut has no gap, as is usual for a polar cut, whose work may be much lower with a stepped cut in a larger cell than was searched."]}, "run_times": ["r²SCAN relaxation of the crystal, in VASP (2 atoms): 193 s on 16 vCPUs (AMD EPYC).", "a search of cuts and their faces on the learned potential PET-MAD (12 atoms): 111 s on 16 vCPUs (AMD EPYC).", "r²SCAN relaxation of a slab, in VASP, 2 runs (12 atoms): 448 to 1,119 s each on 16 vCPUs (AMD EPYC).", "r²SCAN trial of moments, in VASP, 3 runs (12 atoms): 515 to 608 s each on 16 vCPUs (AMD EPYC, Intel Xeon).", "r²SCAN relaxation of a slab, from a shake, in VASP (12 atoms): 807 s on 16 vCPUs (AMD EPYC).", "r²SCAN single point of the closed cell, in VASP, 2 runs (12 atoms): 51 to 177 s each on 16 vCPUs (AMD EPYC, Intel Xeon).", "r²SCAN single point of a slab, in VASP, 3 runs (12 atoms): 104 to 1,626 s each on 16 vCPUs (AMD EPYC).", "r²SCAN single point of a partly opened cut, in VASP, 10 runs (12 atoms): 116 to 316 s each on 16 vCPUs (AMD EPYC, Intel Xeon).", "PBEsol relaxation of the crystal, in VASP (2 atoms): 32 s on 16 vCPUs (AMD EPYC).", "PBEsol single point of the closed cell, in VASP (12 atoms): 60 s on 16 vCPUs (AMD EPYC).", "PBEsol single point of a slab, in VASP, 2 runs (12 atoms): 417 to 480 s each on 16 vCPUs (AMD EPYC, Intel Xeon).", "PBEsol single point of a partly opened cut, in VASP (12 atoms): 58 s on 16 vCPUs (Intel Xeon).", "r²SCAN+rVV10 single point of the closed cell, in VASP (12 atoms): 244 s on 16 vCPUs (Intel Xeon).", "r²SCAN+rVV10 single point of a slab, in VASP, 2 runs (12 atoms): 319 to 808 s each on 16 vCPUs (AMD EPYC).", "r²SCAN+rVV10 single point of a partly opened cut, in VASP (12 atoms): 337 s on 16 vCPUs (Intel Xeon).", "HSE06 single point of the closed cell, in VASP (12 atoms): 291 s on 32 vCPUs (AMD EPYC).", "HSE06 single point of a slab, in VASP, 3 runs (12 to 48 atoms): 1,483 to 12,433 s each on 32 vCPUs (AMD EPYC, Intel Xeon).", "a search of faces in a wider cell on the learned potential PET-MAD, 4 runs (24 to 48 atoms): 993 to 7,068 s each on 16 vCPUs (AMD EPYC, Intel Xeon).", "r²SCAN relaxation of a slab, in VASP, 4 runs (48 atoms): 811 to 3,664 s each on 32 vCPUs (AMD EPYC, Intel Xeon).", "r²SCAN trial of moments, in VASP (48 atoms): 2,774 s on 32 vCPUs (Intel Xeon).", "r²SCAN relaxation of a slab, from a shake, in VASP (48 atoms): 4,733 s on 32 vCPUs (AMD EPYC).", "r²SCAN single point of a slab, in VASP, 4 runs (48 atoms): 1,229 to 3,646 s each on 32 vCPUs (AMD EPYC).", "PBEsol single point of a slab, in VASP, 2 runs (48 atoms): 1,092 to 3,014 s each on 32 vCPUs (AMD EPYC, Intel Xeon).", "r²SCAN+rVV10 single point of a slab, in VASP, 2 runs (48 atoms): 1,696 to 7,232 s each on 32 vCPUs (AMD EPYC).", "r²SCAN phonons and stiffness of the unstrained crystal, in VASP (32 atoms): 1,858 s on 32 vCPUs (AMD EPYC)."]}